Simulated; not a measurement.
{"material": "P6/mmm TaB₂(10-11) on I4₁/amd GdVO₄(110)", "family": "metals on semiconductors and insulators", "design": {"substrate": "GdVO4", "film": "TaB2", "fit": 1}, "method": "One abrupt interface between two stoichiometric slabs in vacuum, at 0 K, with the film strained to the substrate. Indices are on the axes of each space group's standard setting. Each crystal was relaxed beforehand in r²SCAN+rVV10 in VASP. The learned potential PET-MAD ranked its faces and endings, and with D3 chose the arrangement, and but for magnetic metals and some other magnets set the film's thinning and inner displacements and each slab's far face, which DFT holds as they are. r²SCAN+rVV10 in our DFT code (PAW, 480 eV, dipole correction) relaxed up to 6 Å on each side of the interface, and the same atoms of each slab alone, for up to three pairs of endings. The values are those of the pair with the highest work of separation less the cost of its two cuts, which is the potential's less what the bare slabs gain in DFT. Band edges are those of the unstrained bulk crystals in HSE06, plus any spin–orbit shift from r²SCAN in VASP, lined up by the atoms' potentials in each slab's middle, and followed to the interface along any field there.", "check_against_measurements": {"summary": "The barriers were compared with published measurements on 249 pairs, whatever face was measured and with a pair's two barriers related by its measured gap, and were 0.45 eV off for electrons and 0.53 for holes (root mean square), with the largest misses on wide gaps. Their differences between two substrates under one metal beat predicting none, though for electrons only narrowly without the gaps of over 5 eV, but those between two metals on one substrate didn't: they were 0.44 eV off against 0.38, though 70% of those measured at 0.2 eV or more had the right sign. The works were compared with those of 62 pairs, mostly from liquid drops on ceramics or glass and then raised by 28% (the median by which the solid metals' calculated surface energies exceed their liquids' measured surface tensions), and were 0.76 J/m² too high on average, most of all on nitrides, SiC and diamond, and their differences were worse than predicting none (1.04 against 0.54 J/m²). The dipole is unchecked. Where two metals' barriers were calculated to differ by 0.65 eV or more, the measured difference was typically a third of that, so a ranking of metals is the calculation's, and may not hold in real contacts. The 25 electron barriers that were calculated at 0.6 eV or less, with 1.5 eV or more for holes, were 0.5 eV too low on average. About a fifth of the library was added after this comparison: most of its magnets, ordered alloys and semimetals, every crystal of over 24 atoms, and those with Pr, Nd or a noble gas. Eleven electron barriers with those metals, seven of them Cr's, were then 0.77 eV off, or 0.43 without Cr on BN, which was 2.2 eV too low. Three more were stopped unfinished.", "properties": {"electron barrier": {"bar": "missed, with an error in a change of substrate of 0.63 eV, against a bar of 0.40 and 1.31 for predicting no change", "least_change_taken_as_resolved": "0.65 eV"}, "hole barrier": {"bar": "missed, with an error in a change of substrate of 0.80 eV, against a bar of 0.40 and 1.71 for predicting no change", "least_change_taken_as_resolved": "0.8 eV"}}, "failed": {"a barrier's change between two metals on one substrate": "an error of 0.44 eV, against a bar of 0.40 and 0.38 for predicting no change", "work of separation": "an error in a change of 1.04 J/m², against a bar of 0.45 and 0.54 for predicting no change"}}, "known_limit": "Against measurements of liquid metals on crystals with a gap, this method's works of separation did worse than predicting no change. They are those of ideal, clean faces, and can be many times the measured ones, above all on diamond, SiC and nitrides. Where our DFT code holds a lanthanide's 4f shell in the core, it uses pslibrary's PAW files with an added f projector. That projector was set by agreement with VASP, so a repeat in VASP isn't wholly independent.", "warnings": ["The 4f electrons of Gd are held in the core, as for a trivalent atom, by pslibrary's PAW files with an added f projector that was set by agreement with VASP.", "Nothing tests how far the two crystals would react in time, or whether this interface could be grown. Other faces, endings or oxygen contents can give very different values."], "caution": "Some of these results are doubtful; see the notes after them.", "substrate": {"formula": "GdVO4", "space_group": "I4_1/amd", "lattice_lengths_A": [7.159, 7.159, 6.317], "face": "(110)", "cells_in_the_ending": 1, "outer_planes_before_relaxing": "O₂, GdV at 0.9 Å, O₂ at 1.9 Å, O₂ at 2.5 Å", "on_the_relaxed_bare_face": "each element's outermost atom lies at a depth of 0.0 Å for O, 0.9 Å for V and 1.1 Å for Gd", "hse06_gap_eV": 4.46, "r2scan_rvv10_gap_without_spin_orbit_coupling_eV": 3.31, "spin_orbit_coupling_included": true, "bare_ionisation_energy_eV": 8.73, "bare_electron_affinity_eV": 4.27}, "film": {"formula": "TaB2", "space_group": "P6/mmm", "lattice_lengths_A": [3.082, 3.082, 3.31], "face": "(10-11)", "cells_in_the_ending": 1, "outer_planes_before_relaxing": "B, Ta at 0.3 Å, B at 0.7 Å, B at 2.1 Å", "on_the_relaxed_bare_face": "each element's outermost atom lies at a depth of 0.0 Å for B and 0.4 Å for Ta", "note": "The lattice lengths are the unstrained crystal's, and the bare levels the strained film's.", "bare_work_function_eV": 4.54}, "fit": "7 cells of TaB₂(10-11) on 3 of GdVO₄(110), with [01-1-1] along [001], in 95.9 Å² and 270 atoms; the film is strained by +4.1% and +0.5% in the plane and −0.5% along its normal", "values": {"electron_barrier_eV": 0.47, "hole_barrier_eV": 3.99, "work_of_separation_J_per_m2": 1.16, "shortest_distance_across_A": 2.04, "interface_dipole_eV": -0.2}, "standard_errors": {"electron_barrier_eV": 0.2, "hole_barrier_eV": 0.2, "interface_dipole_eV": 0.2}, "definitions": {"electron_barrier_eV": "The substrate's conduction edge less the Fermi level.", "hole_barrier_eV": "The Fermi level less the substrate's valence edge.", "work_of_separation_J_per_m2": "The energy to part the interface into two relaxed slabs, with the film still strained.", "shortest_distance_across_A": "The shortest distance between an atom of the substrate and one of the film.", "interface_dipole_eV": "How far joining raises the film's levels against the substrate's, from where a common vacuum level puts them.", "standard_errors": "Rough allowances for tied endings, a field in a slab, charge in r²SCAN's bands or a semimetal's gap on the k-mesh. They aren't statistical, and leave out the method's own error."}, "search": ["the learned potential PET-MAD, with D3's dispersion, relaxed 32 placings, and has a work of separation of 1.31 J/m² for this one", "GdVO₄ ends, before relaxing and in one cell of its face, in O₂, GdV at 0.9 Å, O₂ at 1.9 Å, O₂ at 2.5 Å", "TaB₂ ends, before relaxing and in one cell of its face, in B, Ta at 0.3 Å, B at 0.7 Å, B at 2.1 Å", "the potential has no spin, and was given Y in place of Gd"], "other_endings": [], "bonding": "shortest distance across 2.04 Å (Ta–O, the film's atom first); contacts within 1.17 times their covalent radii and 0.7 Å of both atoms' shortest: Ta–O 6.3 per nm² at 2.04–2.21 Å, B–V 1.0 per nm² at 2.59 Å, B–Gd 4.2 per nm² at 2.76–3.12 Å", "structure": {"cell_A": [[3.344, 5.359, 0.0], [-14.556, 5.359, 0.0], [0.0, 0.0, 46.08]], "symbols": "O O Gd V O O O O Gd V O O O O Gd V O O O O Gd V O O O O Gd V O O O O Gd V O O O O Gd V O O O O Gd V O O O O Gd V O O O O Gd V O O O O Gd V O O O O Gd V O O O O Gd V O O O O Gd V O O O O Gd V O O O O Gd V O O O O Gd V O O O O Gd V O O O O Gd V O O O O Gd V O O O O Gd V O O O O Gd V O O O O Gd V O O O O Gd V O O B Ta B B Ta B B Ta B B Ta B B Ta B B Ta B B Ta B B Ta B B Ta B B Ta B B Ta B B Ta B B Ta B B Ta B B Ta B B Ta B B Ta B B Ta B B Ta B B Ta B B Ta B B Ta B B Ta B B Ta B B Ta B B Ta B B Ta B B Ta B B Ta B B Ta B B Ta B B Ta B B Ta B B Ta B B Ta B B Ta B B Ta B B Ta B B Ta B B Ta B B Ta B B Ta B", "substrate_atoms": 144, "positions_from_the_learned_potential_A": [[-3.95, 6.59, 7.03], [-9.88, 9.49, 7.02], [-5.61, 5.36, 8.12], [-9.9, 8.04, 7.89], [-5.37, 7.67, 8.84], [-8.47, 8.41, 8.85], [-7.21, 5.78, 9.59], [-9.98, 4.94, 9.59], [-6.92, 8.04, 10.45], [-8.59, 5.36, 10.5], [-8.79, 6.77, 11.43], [-8.39, 3.94, 11.42], [-8.03, 9.3, 12.05], [-5.8, 6.78, 12.05], [-9.9, 8.04, 12.98], [-5.61, 5.36, 12.98], [-12.94, 4.93, 13.91], [-4.24, 5.79, 13.91], [-5.55, 8.47, 14.58], [-8.29, 7.6, 14.58], [-8.59, 5.36, 15.51], [-6.92, 8.04, 15.51], [-10.47, 4.1, 16.44], [-6.71, 6.62, 16.44], [-3.72, 6.62, 17.11], [-10.11, 9.46, 17.11], [-5.61, 5.36, 18.04], [-9.9, 8.04, 18.04], [-5.3, 7.6, 18.97], [-8.53, 8.47, 18.97], [-7.22, 5.79, 19.64], [-9.96, 4.93, 19.64], [-6.92, 8.04, 20.57], [-8.59, 5.36, 20.57], [-8.76, 6.8, 21.53], [-8.36, 3.96, 21.51], [-7.95, 9.32, 22.27], [-5.73, 6.83, 22.14], [-9.89, 8.04, 23.05], [-5.43, 5.41, 23.01], [-12.94, 4.78, 24.08], [-4.09, 5.87, 23.95], [-8.7, 3.46, 24.63], [-7.99, 7.84, 24.99], [-8.19, 5.66, 25.42], [-6.54, 8.39, 25.81], [-9.8, 4.74, 26.48], [-5.79, 6.94, 26.38], [-9.92, 6.59, 7.03], [-1.29, 4.13, 7.02], [-11.58, 5.36, 8.12], [-1.31, 2.68, 7.89], [-11.34, 7.67, 8.84], [0.12, 3.05, 8.85], [-13.18, 5.78, 9.59], [1.96, 4.94, 9.59], [1.67, 2.68, 10.45], [-0.0, 0.0, 10.5], [-0.2, 1.41, 11.43], [-11.01, 9.3, 11.42], [0.55, 3.94, 12.05], [-11.76, 6.78, 12.05], [-1.31, 2.68, 12.98], [-11.57, 5.36, 12.98], [-1.01, 4.93, 13.91], [-10.21, 5.79, 13.91], [-11.52, 8.47, 14.58], [0.3, 2.25, 14.58], [0.0, 0.0, 15.51], [-12.88, 8.04, 15.51], [1.46, 4.1, 16.44], [-12.67, 6.62, 16.44], [-9.69, 6.62, 17.11], [-1.52, 4.1, 17.11], [-11.57, 5.36, 18.04], [-1.31, 2.68, 18.04], [-11.27, 7.6, 18.97], [0.06, 3.11, 18.97], [-13.19, 5.79, 19.64], [1.98, 4.93, 19.64], [1.67, 2.68, 20.57], [0.0, 0.0, 20.57], [-0.24, 1.41, 21.5], [-11.04, 9.28, 21.55], [0.49, 3.9, 22.15], [-11.8, 6.73, 22.26], [-1.46, 2.61, 23.01], [-11.52, 5.35, 23.21], [-1.18, 4.82, 23.94], [-10.1, 5.93, 24.04], [-11.79, 8.28, 24.87], [0.21, 1.86, 24.38], [3.1, 5.06, 25.32], [1.27, 2.36, 25.6], [0.42, 3.6, 26.4], [-13.35, 6.2, 26.51], [-1.33, 1.23, 7.03], [-7.25, 4.13, 7.02], [0.36, 5.36, 8.12], [-7.28, 2.68, 7.89], [-2.75, 2.31, 8.84], [-5.85, 3.05, 8.85], [-1.24, 5.78, 9.59], [-4.01, 4.94, 9.59], [-4.29, 2.68, 10.45], [-2.62, 5.36, 10.5], [-2.82, 6.77, 11.43], [-2.42, 3.94, 11.42], [-5.41, 3.94, 12.05], [-3.18, 1.42, 12.05], [-3.93, 8.04, 12.98], [0.36, 5.36, 12.98], [-6.97, 4.93, 13.91], [1.73, 5.79, 13.91], [-2.93, 3.11, 14.58], [-5.66, 2.25, 14.58], [-2.62, 5.36, 15.51], [-4.29, 2.68, 15.51], [-4.51, 4.1, 16.44], [-0.74, 6.62, 16.44], [-1.1, 1.26, 17.11], [-7.49, 4.1, 17.11], [0.36, 5.36, 18.04], [-7.28, 2.68, 18.04], [-2.68, 2.25, 18.97], [-5.91, 3.11, 18.97], [-1.26, 5.79, 19.64], [-3.99, 4.93, 19.64], [-4.29, 2.68, 20.57], [-2.62, 5.36, 20.57], [-2.81, 6.78, 21.51], [-2.44, 3.92, 21.49], [-5.32, 3.94, 22.14], [-3.28, 1.4, 22.16], [-7.19, 2.75, 23.04], [0.19, 5.3, 23.05], [-6.75, 4.97, 23.99], [1.48, 5.73, 24.06], [-2.93, 3.09, 24.8], [-5.67, 2.24, 24.76], [-2.63, 5.35, 25.58], [-4.32, 2.66, 25.71], [-4.56, 4.29, 26.4], [-0.66, 6.4, 26.37], [-8.11, 8.3, 39.06], [-9.59, 6.46, 38.67], [-7.14, 6.89, 38.72], [-6.02, 7.09, 37.05], [-8.19, 8.29, 36.68], [-9.09, 3.36, 36.37], [-8.58, 6.63, 34.99], [-6.14, 7.06, 34.65], [-8.34, 8.25, 34.3], [-7.21, 8.46, 32.92], [-8.77, 6.58, 32.58], [-6.33, 7.01, 32.22], [-9.81, 7.99, 30.88], [-7.38, 8.39, 30.52], [-8.91, 6.53, 30.19], [-7.87, 6.71, 28.61], [-9.95, 7.95, 28.61], [-7.6, 8.36, 28.18], [-7.47, 5.24, 39.06], [-8.95, 3.4, 38.67], [-6.5, 3.83, 38.72], [-5.38, 4.03, 37.05], [-7.54, 5.23, 36.68], [-5.1, 5.66, 36.37], [-7.93, 3.56, 34.99], [-5.49, 4.0, 34.65], [-7.69, 5.19, 34.3], [-6.56, 5.39, 32.92], [-8.11, 3.51, 32.57], [-5.68, 3.95, 32.22], [-9.18, 4.89, 30.87], [-6.75, 5.32, 30.51], [-8.3, 3.45, 30.13], [-7.2, 3.64, 28.59], [-9.39, 4.87, 28.49], [-6.97, 5.28, 28.19], [-3.48, 7.54, 39.06], [-4.96, 5.7, 38.67], [-2.51, 6.13, 38.72], [-1.39, 6.32, 37.05], [-3.55, 7.53, 36.68], [-4.46, 2.6, 36.37], [-3.94, 5.86, 34.99], [-1.5, 6.29, 34.65], [-3.7, 7.49, 34.3], [-5.91, 2.33, 32.92], [-4.13, 5.82, 32.56], [-1.69, 6.26, 32.22], [-5.2, 7.19, 30.83], [-6.08, 2.27, 30.5], [-4.3, 5.77, 30.13], [-3.17, 5.98, 28.6], [-5.42, 7.12, 28.43], [-2.92, 7.61, 28.14], [-2.83, 4.47, 39.06], [-4.31, 2.64, 38.67], [-1.86, 3.06, 38.72], [-0.74, 3.26, 37.05], [-2.9, 4.46, 36.68], [-0.47, 4.9, 36.37], [-3.3, 2.8, 34.99], [-0.85, 3.23, 34.65], [-3.06, 4.43, 34.3], [-1.92, 4.63, 32.92], [-3.48, 2.76, 32.56], [-1.04, 3.2, 32.23], [-4.54, 4.14, 30.83], [-2.07, 4.59, 30.51], [-3.64, 2.73, 30.13], [-2.47, 2.93, 28.6], [-4.73, 4.09, 28.43], [-2.19, 4.57, 28.21], [-2.18, 1.41, 39.06], [-0.32, 4.93, 38.67], [2.13, 5.36, 38.72], [-0.09, 0.2, 37.05], [-2.26, 1.4, 36.68], [0.18, 1.83, 36.37], [0.69, 5.1, 34.99], [-0.21, 0.17, 34.65], [-2.41, 1.36, 34.3], [-1.28, 1.57, 32.92], [0.51, 5.07, 32.57], [-0.39, 0.15, 32.24], [-0.54, 6.46, 30.84], [-1.41, 1.54, 30.52], [0.38, 5.04, 30.14], [1.54, 5.26, 28.63], [-0.68, 6.42, 28.43], [-1.51, 1.53, 28.18], [1.81, 3.71, 39.06], [0.33, 1.87, 38.67], [-11.78, 7.66, 38.72], [-10.66, 7.85, 37.05], [1.73, 3.7, 36.68], [-10.39, 9.49, 36.37], [-13.22, 7.39, 34.99], [-10.77, 7.83, 34.65], [1.58, 3.66, 34.3], [-11.84, 9.22, 32.92], [1.15, 2.01, 32.58], [-10.96, 7.8, 32.25], [0.12, 3.42, 30.84], [-11.98, 9.22, 30.54], [1.03, 2.01, 30.16], [-12.34, 7.58, 28.7], [-0.01, 3.39, 28.44], [-12.01, 9.22, 28.19], [-12.1, 6.0, 39.06], [-10.24, 9.53, 38.67], [-11.13, 4.59, 38.72], [-10.01, 4.79, 37.05], [-12.18, 6.0, 36.68], [-9.74, 6.43, 36.37], [-9.23, 9.69, 34.99], [-10.13, 4.76, 34.65], [-12.33, 5.96, 34.3], [-11.2, 6.16, 32.92], [-9.42, 9.65, 32.59], [-10.31, 4.71, 32.24], [-13.79, 5.72, 30.86], [-11.34, 6.12, 30.6], [-9.54, 9.65, 30.19], [-11.8, 4.47, 28.65], [-13.9, 5.71, 28.5], [-11.43, 6.14, 28.3]], "relaxed_positions_A": [[-3.95, 6.59, 7.03], [-9.88, 9.49, 7.02], [-5.61, 5.36, 8.12], [-9.9, 8.04, 7.89], [-5.37, 7.67, 8.84], [-8.47, 8.41, 8.85], [-7.21, 5.78, 9.59], [-9.98, 4.94, 9.59], [-6.92, 8.04, 10.45], [-8.59, 5.36, 10.5], [-8.79, 6.77, 11.43], [-8.39, 3.94, 11.42], [-8.03, 9.3, 12.05], [-5.8, 6.78, 12.05], [-9.9, 8.04, 12.98], [-5.61, 5.36, 12.98], [-12.94, 4.93, 13.91], [-4.24, 5.79, 13.91], [-5.55, 8.47, 14.58], [-8.29, 7.6, 14.58], [-8.59, 5.36, 15.51], [-6.92, 8.04, 15.51], [-10.47, 4.1, 16.44], [-6.71, 6.62, 16.44], [-3.72, 6.62, 17.11], [-10.11, 9.46, 17.11], [-5.61, 5.36, 18.04], [-9.9, 8.04, 18.04], [-5.3, 7.6, 18.97], [-8.53, 8.47, 18.97], [-7.22, 5.79, 19.64], [-9.96, 4.93, 19.64], [-6.92, 8.04, 20.57], [-8.59, 5.36, 20.57], [-8.77, 6.79, 21.52], [-8.35, 3.96, 21.5], [-7.95, 9.32, 22.26], [-5.71, 6.83, 22.13], [-9.87, 8.03, 23.13], [-5.43, 5.41, 23.01], [-12.95, 4.8, 24.09], [-4.1, 5.87, 23.96], [-8.67, 3.48, 24.72], [-8.01, 7.9, 24.98], [-8.09, 5.7, 25.53], [-6.57, 8.43, 25.85], [-9.78, 4.77, 26.54], [-5.92, 6.92, 26.4], [-9.92, 6.59, 7.03], [-1.29, 4.13, 7.02], [-11.58, 5.36, 8.12], [-1.31, 2.68, 7.89], [-11.34, 7.67, 8.84], [0.12, 3.05, 8.85], [-13.18, 5.78, 9.59], [1.96, 4.94, 9.59], [1.67, 2.68, 10.45], [-0.0, 0.0, 10.5], [-0.2, 1.41, 11.43], [-11.01, 9.3, 11.42], [0.55, 3.94, 12.05], [-11.76, 6.78, 12.05], [-1.31, 2.68, 12.98], [-11.57, 5.36, 12.98], [-1.01, 4.93, 13.91], [-10.21, 5.79, 13.91], [-11.52, 8.47, 14.58], [0.3, 2.25, 14.58], [0.0, 0.0, 15.51], [-12.88, 8.04, 15.51], [1.46, 4.1, 16.44], [-12.67, 6.62, 16.44], [-9.69, 6.62, 17.11], [-1.52, 4.1, 17.11], [-11.57, 5.36, 18.04], [-1.31, 2.68, 18.04], [-11.27, 7.6, 18.97], [0.06, 3.11, 18.97], [-13.19, 5.79, 19.64], [1.98, 4.93, 19.64], [1.67, 2.68, 20.57], [0.0, 0.0, 20.57], [-0.26, 1.41, 21.48], [-11.03, 9.3, 21.54], [0.48, 3.9, 22.15], [-11.79, 6.73, 22.25], [-1.47, 2.61, 23.09], [-11.52, 5.35, 23.22], [-1.2, 4.83, 23.95], [-10.1, 5.89, 24.05], [-11.74, 8.24, 24.88], [0.23, 1.84, 24.4], [3.05, 5.04, 25.39], [1.3, 2.32, 25.62], [0.53, 3.62, 26.37], [-13.34, 6.16, 26.53], [-1.33, 1.23, 7.03], [-7.25, 4.13, 7.02], [0.36, 5.36, 8.12], [-7.28, 2.68, 7.89], [-2.75, 2.31, 8.84], [-5.85, 3.05, 8.85], [-1.24, 5.78, 9.59], [-4.01, 4.94, 9.59], [-4.29, 2.68, 10.45], [-2.62, 5.36, 10.5], [-2.82, 6.77, 11.43], [-2.42, 3.94, 11.42], [-5.41, 3.94, 12.05], [-3.18, 1.42, 12.05], [-3.93, 8.04, 12.98], [0.36, 5.36, 12.98], [-6.97, 4.93, 13.91], [1.73, 5.79, 13.91], [-2.93, 3.11, 14.58], [-5.66, 2.25, 14.58], [-2.62, 5.36, 15.51], [-4.29, 2.68, 15.51], [-4.51, 4.1, 16.44], [-0.74, 6.62, 16.44], [-1.1, 1.26, 17.11], [-7.49, 4.1, 17.11], [0.36, 5.36, 18.04], [-7.28, 2.68, 18.04], [-2.68, 2.25, 18.97], [-5.91, 3.11, 18.97], [-1.26, 5.79, 19.64], [-3.99, 4.93, 19.64], [-4.29, 2.68, 20.57], [-2.62, 5.36, 20.57], [-2.83, 6.77, 21.5], [-2.42, 3.93, 21.48], [-5.31, 3.94, 22.15], [-3.29, 1.4, 22.16], [-7.19, 2.76, 23.11], [0.17, 5.3, 23.05], [-6.77, 5.0, 23.96], [1.46, 5.74, 24.06], [-2.93, 3.09, 24.87], [-5.66, 2.25, 24.82], [-2.64, 5.35, 25.63], [-4.32, 2.66, 25.79], [-4.59, 4.3, 26.43], [-0.67, 6.39, 26.42], [-8.13, 8.28, 39.1], [-9.61, 6.45, 38.71], [-7.17, 6.88, 38.77], [-6.04, 7.07, 37.09], [-8.21, 8.28, 36.73], [-9.11, 3.35, 36.41], [-8.6, 6.61, 35.03], [-6.16, 7.04, 34.69], [-8.36, 8.24, 34.34], [-7.23, 8.44, 32.97], [-8.77, 6.58, 32.64], [-6.33, 6.99, 32.27], [-9.81, 7.99, 30.9], [-7.36, 8.39, 30.58], [-8.91, 6.52, 30.23], [-7.85, 6.72, 28.65], [-9.96, 7.95, 28.64], [-7.61, 8.36, 28.22], [-7.49, 5.22, 39.1], [-8.97, 3.39, 38.71], [-6.52, 3.81, 38.77], [-5.4, 4.01, 37.09], [-7.56, 5.21, 36.73], [-5.12, 5.65, 36.41], [-7.95, 3.55, 35.03], [-5.51, 3.98, 34.69], [-7.71, 5.18, 34.34], [-6.58, 5.38, 32.97], [-8.12, 3.5, 32.63], [-5.69, 3.94, 32.27], [-9.17, 4.89, 30.91], [-6.74, 5.32, 30.56], [-8.29, 3.45, 30.19], [-7.18, 3.65, 28.53], [-9.36, 4.85, 28.54], [-6.96, 5.29, 28.23], [-3.5, 7.52, 39.1], [-4.98, 5.68, 38.71], [-2.53, 6.11, 38.77], [-1.41, 6.31, 37.09], [-3.57, 7.51, 36.73], [-4.48, 2.58, 36.41], [-3.96, 5.84, 35.03], [-1.52, 6.28, 34.69], [-3.72, 7.47, 34.34], [-5.93, 2.32, 32.97], [-4.14, 5.81, 32.62], [-1.7, 6.25, 32.27], [-5.19, 7.19, 30.87], [-6.09, 2.28, 30.53], [-4.29, 5.77, 30.17], [-3.15, 5.98, 28.6], [-5.4, 7.13, 28.48], [-2.92, 7.61, 28.16], [-2.85, 4.46, 39.1], [-4.33, 2.62, 38.71], [-1.88, 3.05, 38.77], [-0.76, 3.24, 37.09], [-2.92, 4.45, 36.73], [-0.49, 4.88, 36.41], [-3.32, 2.78, 35.03], [-0.87, 3.22, 34.69], [-3.08, 4.41, 34.34], [-1.94, 4.61, 32.97], [-3.49, 2.75, 32.62], [-1.05, 3.19, 32.28], [-4.53, 4.14, 30.87], [-2.06, 4.6, 30.55], [-3.63, 2.72, 30.17], [-2.44, 2.94, 28.55], [-4.69, 4.11, 28.47], [-2.17, 4.58, 28.24], [-2.21, 1.39, 39.1], [-0.34, 4.92, 38.71], [2.11, 5.34, 38.77], [-0.11, 0.18, 37.09], [-2.28, 1.39, 36.73], [0.16, 1.82, 36.41], [0.67, 5.08, 35.03], [-0.23, 0.15, 34.69], [-2.43, 1.35, 34.34], [-1.3, 1.55, 32.97], [0.49, 5.05, 32.63], [-0.4, 0.13, 32.29], [-0.53, 6.46, 30.88], [-1.41, 1.54, 30.56], [0.38, 5.04, 30.2], [1.57, 5.27, 28.61], [-0.63, 6.43, 28.47], [-1.49, 1.54, 28.2], [1.78, 3.69, 39.1], [0.3, 1.85, 38.71], [-11.8, 7.64, 38.77], [-10.68, 7.84, 37.09], [1.71, 3.68, 36.73], [-10.41, 9.47, 36.41], [-13.24, 7.38, 35.03], [-10.79, 7.81, 34.69], [1.56, 3.64, 34.34], [-11.86, 9.21, 32.97], [1.14, 2.0, 32.63], [-10.96, 7.79, 32.29], [0.11, 3.41, 30.89], [-11.99, 9.22, 30.59], [1.02, 2.0, 30.23], [-12.34, 7.58, 28.72], [0.05, 3.41, 28.52], [-12.02, 9.21, 28.23], [-12.12, 5.99, 39.1], [-10.26, 9.51, 38.71], [-11.16, 4.58, 38.77], [-10.03, 4.78, 37.09], [-12.2, 5.98, 36.73], [-9.76, 6.41, 36.41], [-9.25, 9.67, 35.03], [-10.15, 4.75, 34.69], [-12.35, 5.94, 34.34], [-11.22, 6.14, 32.97], [-9.42, 9.64, 32.64], [-10.31, 4.7, 32.29], [-13.79, 5.71, 30.91], [-11.33, 6.12, 30.65], [-9.55, 9.64, 30.23], [-11.78, 4.48, 28.7], [-13.87, 5.73, 28.56], [-11.44, 6.13, 28.35]], "largest_force_eV_per_A": 0.071}, "notes_on_the_results": {"warnings": ["The Fermi level has reached r²SCAN's own conduction band, whose carriers hold it back, so the barriers are less sure. The edges are read just behind the relaxed atoms."]}, "run_times": ["structure search with the learned potential PET-MAD and D3 (270 atoms): 337 s on 16 vCPUs (Intel Xeon).", "r²SCAN+rVV10 potentials and edges of a bulk crystal in our DFT code (12 atoms): 6 s on 16 vCPUs (AMD EPYC).", "HSE06 band edges of a bulk crystal in our DFT code (12 atoms): 31 s on 16 vCPUs (AMD EPYC).", "r²SCAN+rVV10 relaxation of a slab in our DFT code, 2 runs (144 to 270 atoms): 1,872 to 7,730 s each on 16 vCPUs (AMD EPYC, Intel Xeon).", "r²SCAN+rVV10 single point of a slab in our DFT code (270 atoms): 1,993 s on 60 vCPUs (AMD EPYC).", "r²SCAN+rVV10 single point of a slab in our DFT code (144 atoms): 491 s on 16 vCPUs (AMD EPYC).", "r²SCAN+rVV10 relaxation of a slab in our DFT code (126 atoms): 140 s on 16 vCPUs (AMD EPYC).", "r²SCAN+rVV10 single point of a slab in our DFT code (126 atoms): 106 s on 16 vCPUs (Intel Xeon)."]}